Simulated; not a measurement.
{"film": "amorphous InGaZnO₄ (cooled at 3 K/ps)", "defect": "an added N₂ molecule", "series": "N₂ molecules in amorphous InGaZnO₄ (cooled at 3 K/ps), from site to site", "method": "Plane-wave PAW DFT in our DFT code, at the one k-point (¼, ¼, ¼) and at the film's own fixed lattice. r²SCAN found the structures, with the middle of a smooth cutoff at 330 eV in the searches and then at 540 eV. HSE06, DD-PBE0 and HISS are single points at those structures, at 510 eV. DD-PBE0 has 1/ε∞ = 0.275 of exact exchange, by the film's calculated ε∞, and HISS is a double range-separated hybrid. An even number of electrons was relaxed without spin, and then tested for a lower magnetic state in r²SCAN, but not in the hybrids. \"HSE06, relaxed\" is no single point, but has each structure converged again in HSE06. At each charge DFT relaxed starting structures about the site. Where a first round of those gave a form of the wanted sort, with an even number of electrons, a learned potential proposed more. The lowest form of that sort was taken, which needn't be the lowest in the cell. Where hops were searched, it then settled, step by step, into any lower minimum that it reaches with its charge kept, either over less than 0.2 eV or, if that minimum is no hop away, by a way no higher than its lowest hop. The film wasn't annealed about it. Only whole, neutral N₂ was searched. The first starts lay within about 3.5 Å of the chosen O, and were followed wherever they relaxed to. No dispersion correction was added, which would lower a molecule's energy in the film. Its turning and rattling are treated as harmonic vibrations, which is crude in a wide void. A hop moves the defect by over 1.5 Å, or changes which anions are bonded to each other. It keeps its charge all the way, and in r²SCAN has a barrier back of at least 0.15 eV. Ways on which the charge leaves for a band weren't aimed at, and don't count. A hop may only cross the void that it's in, and leaving that can take several times as much, so the lowest doesn't show how mobile it is. It starts beside its cell's widest void, so the barriers to leaving that are probably higher than those between narrower places. A hop's barrier is r²SCAN's highest saddle over the start, with no zero-point energy or correction for images. Where it has several, those within 0.1 eV of that one were tested too, and some lower ones, as where its prefactor is large. Its rate adds the waiting time over any of them that lengthens the wait by a quarter or more in some method. An untested one may still be the slowest. A rate is along that one way, and counts no time in any minimum but the start. A hop's end may fall further. A single hop may be undone, so these aren't the activation energies of diffusion. Climbing-image nudged elastic bands (NEBs) ran towards the likeliest neighbouring minima. A saddle was sought at each hump, and any that converged was relaxed down both sides, until saddles, or NEBs with no hump, joined the two ends, or a few rounds had run. The lowest hops found are given, with each sort of end in turn. Rates are from harmonic transition-state theory with quantum modes and no thermal expansion, times Skodje and Truhlar's tunnelling factor for a parabolic barrier. A prefactor is one saddle's rate divided by exp(−barrier/kT), so it includes the zero-point energy, which the barrier leaves out. Every method's rate has r²SCAN's prefactor, in which any other mode within 15 cm⁻¹ of zero counts as 15. The modes are the whole cell's, at the lower cutoff. Structures and charges are r²SCAN's. A way that was still unjoined after a few rounds of NEBs was dropped, unless those put it under every joined hop, in which case more were run. In, Ga and Zn count as bonded to O, F or N within 2.65, 2.35 and 2.5 Å, and to Cl within 0.35 more. Two anions are bonded within 2.1 Å, or 2.3 with Cl. A metal's count of O leaves out an added O₂. Its bond to O is broken or made if it passes that length by 0.15 Å on both sides.", "film's_making": "The film is modelled by 8 cubic, periodic and stoichiometric cells of 168 atoms, with no surface and no hydrogen of their own. A learned potential cooled each from a melt, at 3 K/ps from 1,900 to 700 K, at no pressure. r²SCAN relaxed the cells to zero pressure, though a cube keeps a shear stress of about 1 GPa, and aged them: it put a vacancy (neutral, and +2) or a proton at each O, or a hydride beside each metal atom, relaxed, undid that and relaxed again, and kept any form that was over 0.04 eV lower with no O–O or metal–metal bond. A wider search can still find lower ones. A sputtered or ALD film isn't made so, and its structure may differ.", "known_errors": "At 14 sites of seven such defects in two compositions, r²SCAN's search was repeated with about twice the starts and paths. Two, of F and Cl in an O's place, found lower starts and hadn't ended. Of the others' 14 lowest barriers, eight stayed within 0.05 eV, and six fell, by 3 to 23%, so a lower hop is often missed. Converged again in cells four times as large, in r²SCAN at the lower cutoff, 13 barriers moved by 0.06 eV (root mean square; 4% of their mean), and one of them by about 20%. Another, which moves 26 atoms, didn't converge there. At the same structures, 94 r²SCAN barriers, none of them O₂'s, differed in VASP by 0.05 eV (root mean square; 4% of their mean), and the oxide ion's by 9%. Against the RPA at the same structures, 131 barriers of F, Cl, N₂ and the oxide ion differed by 8% in r²SCAN, 4% in HSE06, 5% in DD-PBE0 and 14% in HISS (root mean squares, over their mean of 1.3 eV). These defects' prefactors weren't tested, and nor was the harmonic approximation.", "lab_check": "We know of no measured barrier or rate that is surely this defect's, so these values are unchecked.", "cell": {"atoms": "In24 Ga24 Zn24 O96", "side_Å": 12.95, "film's_density_g/cm³": 5.88}, "site": "cell 2, site 127, an O that was chosen beside its cell's widest void", "charges": [{"charge": "0", "start": {"it_is": "an N₂ molecule", "bonds": ["N–N at 1.093 Å"], "its_anions": [{"atom": "N", "its_metals_(and_how_many_O_each_has)": "none", "Bader_charge_e": -0.04}, {"atom": "N", "its_metals_(and_how_many_O_each_has)": "none", "Bader_charge_e": -0.04}]}, "search": "12 relaxations at neighbouring places, 11 NEBs and 11 saddles, some of which may be the same", "hops": [{"hop": "N₂ moves to another place", "its_move_Å": 4.14, "saddles_on_the_way": 1, "film's_change": {"furthest_move": "N by 4.33 Å", "move_over_0.5_Å": "2 N, 1 Zn and 1 O", "bonds_broken": "3 Zn–O", "bonds_made": "2 Zn–O"}, "saddle": {"its_unstable_mode_moves_most": "N", "bonds": ["N–N at 1.098 Å"], "its_anions": [{"atom": "N", "its_metals_(and_how_many_O_each_has)": "none", "Bader_charge_e": 0.01}, {"atom": "N", "its_metals_(and_how_many_O_each_has)": "Zn at 2.33 Å (4 O)", "Bader_charge_e": -0.08}], "atoms_within_3.5_Å_of_the_moving_N_xyz": "N 0.00 0.00 0.00; N 0.93 0.56 -0.16; Zn -0.35 0.68 2.20; O -0.23 1.08 -2.25; O 0.21 -2.40 1.20; O -2.10 0.07 1.74; Zn 2.14 -1.76 -0.27; O 0.13 2.55 1.33; O 2.50 -0.71 1.31; O 1.66 -1.51 -2.05; Ga 0.57 -0.41 -3.04; Ga 1.42 -1.67 2.40; Zn -1.84 -2.05 1.73; Ga -3.45 -0.02 0.35; Zn -2.12 1.08 -2.56", "imaginary_wavenumber_cm⁻¹": 82}, "end": {"it_is": "an N₂ molecule", "bonds": ["N–N at 1.096 Å"], "its_anions": [{"atom": "N", "its_metals_(and_how_many_O_each_has)": "none", "Bader_charge_e": 0.06}, {"atom": "N", "its_metals_(and_how_many_O_each_has)": "Zn at 2.29 Å (4 O)", "Bader_charge_e": -0.14}]}, "end_over_the_start_eV": {"r²SCAN": 1.59, "HSE06": 1.59, "DD-PBE0": 1.57, "HISS": 1.52, "HSE06, relaxed": 1.57}, "barrier_eV": {"r²SCAN": 1.9, "HSE06": 1.89, "DD-PBE0": 1.86, "HISS": 1.77, "HSE06, relaxed": 1.87}, "barrier's_range_across_methods": {"eV": 0.13, "percent_of_their_mean": 7}, "repeats": [{"method": "Exact exchange with RPA correlation in our DFT code, on r²SCAN's orbitals, with a screening cutoff of 200 eV and at the same k-point and structures. The program warns of so coarse a mesh, but in one InGaZnO₄ cell a 2×2×2 one moved a level and two barriers of vacancies or H by under 0.01 eV (about 1% of a barrier).", "barrier_eV": 1.98}], "zero-point_change_eV": 0.07, "rates": {"100 °C": {"prefactor_THz": 0.22, "log10_of_the_rate_per_second": {"r²SCAN": -14.3, "HSE06": -14.2, "DD-PBE0": -13.8, "HISS": -12.6, "HSE06, relaxed": -13.9}, "range_in_decades": 1.7}, "250 °C": {"prefactor_THz": 0.31, "log10_of_the_rate_per_second": {"r²SCAN": -6.8, "HSE06": -6.7, "DD-PBE0": -6.5, "HISS": -5.6, "HSE06, relaxed": -6.5}, "range_in_decades": 1.2}, "400 °C": {"prefactor_THz": 0.37, "log10_of_the_rate_per_second": {"r²SCAN": -2.7, "HSE06": -2.6, "DD-PBE0": -2.4, "HISS": -1.7, "HSE06, relaxed": -2.5}, "range_in_decades": 1.0}}}], "barriers_of_the_other_hops_that_were_found,_in_r²SCAN_at_the_lower_cutoff_eV": [1.93, 2.83, 2.94]}], "note_on_the_runs": "A run of rough relaxations has up to four, with the time of all and the steps of the longest.", "run_times": ["rough r²SCAN relaxations of a search, in our DFT code, 3 runs (170 atoms): 757 to 1,186 s each on 4 vCPUs (AMD EPYC, Intel Xeon).", "rough r²SCAN bands, with their saddles and descents, in our DFT code, 11 runs (170 atoms): 374 to 5,312 s each on 4 vCPUs (AMD EPYC, AMD EPYC 9755, Intel Xeon).", "r²SCAN saddle search and single point, in our DFT code (170 atoms): 350 s on 8 vCPUs (AMD EPYC).", "single points in HSE06, DD-PBE0, HISS, with the search for lower states, in our DFT code, 2 runs (170 atoms): 44 to 45 s each on one H100.", "HSE06 saddle search and single point, in our DFT code (170 atoms): 43 s on one H100.", "r²SCAN relaxation and single point, in our DFT code (170 atoms): 598 s on 8 vCPUs (Intel Xeon).", "HSE06 relaxation and single point, in our DFT code (170 atoms): 24 s on one H100.", "the whole cell's rough r²SCAN force constants, by finite differences, in our DFT code, 2 runs (170 atoms): 202 to 221 s each on one H100.", "single point with r²SCAN, then the RPA, in our DFT code, 2 runs (170 atoms): 95 to 96 s each on one H100."]}